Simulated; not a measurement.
{"material": "amorphous Si₇₅Mg₁₆Sc₉ oxynitride with 21% N", "family": "silicate, aluminate and oxynitride glasses", "design": {"Al": 0, "Mg": 16, "Sr": 0, "La": 0, "Y": 0, "Sc": 9, "Ta": 0, "Ti": 0, "nitrogen": 21}, "nominal_atomic_percent": {"Si": 28.58, "Mg": 6.1, "Sc": 3.43, "O": 48.9, "N": 13.0}, "method": "One small cell of this glass, which a learned potential quenched from the melt. r²SCAN in the DFT code relaxed the atoms without spin, in a cell whose volume the potential had set, and HSE06 was run on the result. A gap lies between a cell's highest filled and lowest empty levels at Γ, so tail and defect states count. The formation energy is from the elements' crystals and O₂ and N₂ molecules, with no correction. The quench is many orders of magnitude faster than any real melt's, and the glass has no hydrogen or pores, so a deposited film may be denser or lighter. This composition may crystallise, unmix or lose nitrogen when it is really melted.", "check_against_measurements": "None of these values has been checked against measurements.", "atoms_in_the_cell": {"Mg": 5, "N": 10, "O": 39, "Sc": 2, "Si": 23}, "shows_crystalline_order": false, "formation_energy_ev_per_atom": -2.54, "r2scan_gap_ev": 3.519, "hse06_gap_ev": 4.511, "relaxation": {"converged": true, "steps": 6, "energy_change_ev": -0.098, "largest_force_left_ev_per_angstrom": 0.059}, "structure_from_the_learned_potential": {"cubic_cell_side_angstrom": 10.088, "positions_angstrom": {"Mg": [[2.949, 1.994, 9.121], [3.061, 4.264, 1.661], [5.797, 2.604, 7.213], [1.149, 2.772, 4.045], [9.455, 2.928, 6.867]], "N": [[9.77, 0.399, 2.639], [2.328, 0.029, 3.041], [1.758, 0.897, 0.264], [7.402, 1.882, 2.191], [4.789, 5.467, 9.087], [4.938, 1.208, 3.367], [1.107, 8.282, 1.251], [3.37, 0.28, 5.654], [2.776, 7.135, 9.576], [0.129, 6.77, 9.179]], "O": [[7.53, 5.996, 8.756], [9.955, 3.787, 5.09], [9.172, 1.616, 0.223], [8.917, 4.844, 0.518], [8.643, 9.827, 6.63], [0.545, 1.565, 7.99], [5.472, 3.622, 4.642], [8.338, 8.117, 0.584], [7.651, 2.192, 6.464], [10.019, 9.454, 9.091], [4.666, 8.146, 6.509], [9.266, 5.456, 3.077], [4.476, 8.635, 3.89], [2.33, 5.417, 7.666], [0.696, 8.763, 4.79], [6.621, 9.328, 2.22], [9.519, 4.437, 7.981], [3.91, 9.971, 8.338], [2.732, 6.949, 4.959], [0.076, 6.346, 5.354], [3.528, 6.305, 1.59], [6.011, 4.718, 6.873], [1.247, 5.427, 1.535], [6.587, 3.47, 8.985], [4.968, 3.653, 2.01], [7.206, 0.286, 4.525], [1.42, 7.845, 7.065], [10.044, 3.12, 2.225], [2.971, 3.266, 3.47], [5.259, 6.244, 4.79], [3.902, 3.157, 7.716], [0.715, 1.135, 5.065], [4.711, 1.565, 10.088], [5.913, 0.465, 6.839], [7.685, 5.261, 5.028], [5.747, 7.294, 0.647], [2.738, 3.872, 9.855], [3.735, 9.332, 0.866], [6.182, 9.54, 9.74]], "Sc": [[6.169, 2.715, 0.729], [0.485, 9.983, 6.729]], "Si": [[6.128, 4.988, 5.265], [3.425, 4.495, 8.512], [6.59, 0.654, 3.07], [2.173, 9.776, 1.35], [1.27, 7.391, 5.458], [4.43, 9.769, 6.769], [0.771, 0.048, 3.799], [4.579, 2.903, 3.437], [1.664, 6.757, 8.339], [9.078, 1.677, 1.89], [6.783, 8.55, 0.82], [9.88, 8.192, 0.056], [2.01, 6.851, 1.027], [4.348, 6.66, 0.134], [0.325, 0.936, 9.513], [7.43, 0.626, 6.088], [4.287, 7.509, 5.04], [9.857, 4.71, 1.798], [6.305, 4.995, 8.475], [9.071, 5.458, 9.062], [4.642, 10.061, 9.813], [3.763, 0.061, 4.024], [9.265, 5.171, 4.685]]}}, "structure_relaxed_by_dft": {"cubic_cell_side_angstrom": 10.088, "positions_angstrom": {"Mg": [[2.948, 2.015, 9.129], [3.067, 4.25, 1.664], [5.815, 2.604, 7.249], [1.157, 2.753, 4.057], [9.464, 2.932, 6.861]], "N": [[9.765, 0.395, 2.632], [2.323, 0.057, 3.056], [1.745, 0.911, 0.257], [7.405, 1.874, 2.166], [4.79, 5.456, 9.091], [4.943, 1.206, 3.359], [1.128, 8.29, 1.232], [3.381, 0.302, 5.657], [2.792, 7.132, 9.556], [0.154, 6.764, 9.22]], "O": [[7.548, 6.005, 8.74], [9.94, 3.775, 5.079], [9.168, 1.659, 0.21], [8.919, 4.836, 0.507], [8.628, 9.813, 6.639], [0.527, 1.55, 7.975], [5.473, 3.615, 4.641], [8.336, 8.109, 0.619], [7.662, 2.195, 6.492], [9.98, 9.467, 9.13], [4.652, 8.141, 6.497], [9.274, 5.454, 3.069], [4.468, 8.638, 3.892], [2.316, 5.405, 7.67], [0.677, 8.756, 4.786], [6.632, 9.319, 2.253], [9.552, 4.431, 7.987], [3.923, 9.946, 8.34], [2.718, 6.961, 4.938], [0.076, 6.326, 5.351], [3.51, 6.3, 1.568], [6.022, 4.722, 6.872], [1.241, 5.42, 1.523], [6.616, 3.49, 8.988], [4.985, 3.653, 2.011], [7.226, 0.329, 4.533], [1.403, 7.832, 7.052], [10.062, 3.115, 2.222], [2.979, 3.253, 3.456], [5.241, 6.236, 4.783], [3.904, 3.162, 7.721], [0.671, 1.117, 5.077], [4.727, 1.576, 10.054], [5.913, 0.472, 6.841], [7.683, 5.244, 5.023], [5.744, 7.286, 0.68], [2.731, 3.876, 9.856], [3.736, 9.362, 0.875], [6.185, 9.532, 9.772]], "Sc": [[6.191, 2.72, 0.724], [0.453, 9.974, 6.716]], "Si": [[6.119, 4.981, 5.265], [3.42, 4.488, 8.518], [6.599, 0.662, 3.078], [2.169, 9.798, 1.356], [1.256, 7.391, 5.444], [4.432, 9.767, 6.764], [0.756, 0.045, 3.805], [4.586, 2.899, 3.43], [1.676, 6.762, 8.324], [9.083, 1.67, 1.877], [6.78, 8.548, 0.853], [9.875, 8.203, 0.078], [1.994, 6.832, 0.987], [4.355, 6.653, 0.128], [0.312, 0.955, 9.503], [7.426, 0.643, 6.1], [4.28, 7.509, 5.028], [9.857, 4.69, 1.791], [6.315, 5.001, 8.471], [9.081, 5.456, 9.059], [4.651, 10.072, 9.813], [3.764, 0.065, 4.034], [9.257, 5.161, 4.67]]}}, "run_times": ["a learned potential's quench at 7 K/ps in LAMMPS, 4 melts to a run, 4 runs (399 to 401 atoms): 4,532 to 4,937 s each on 4 vCPUs (AMD EPYC).", "a learned potential's quench of 6 small cells in LAMMPS (81 atoms): 359 s on 4 vCPUs (AMD EPYC).", "r²SCAN relaxation, 6 runs (79 to 84 atoms): 18 to 73 s each on 16 vCPUs (AMD EPYC).", "r²SCAN single point, 6 runs (79 to 84 atoms): 8 to 15 s each on 16 vCPUs (AMD EPYC, Intel Xeon).", "HSE06 single point, 6 runs (79 to 84 atoms): 16 to 28 s each on 16 vCPUs (AMD EPYC, Intel Xeon)."]}